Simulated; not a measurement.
{"formula": "CaLa2Se4", "space_group": "P2/m", "property": "band gap", "method": {"name": "HSE06, without phonons or spin–orbit coupling, but for the values that name the coupling", "program": "dft", "known_error": "In our tests on 150 semiconductors to which it gave 1 to 4 eV, HSE06 missed the measured gap by 0.3 eV on average, and was up to about 1 eV too narrow in ionic ones."}, "notes": ["HSE06's band edges were sought on its k-mesh, at points where the ground state's bands lie at or near their edges, and where its own levels pointed to a narrower gap. So a place that symmetry doesn't fix is usually taken from those bands, and is only rough.", "In our tests on 16 gaps under 4 eV, HSE06 with the coupling was 0.2 eV narrower than measured on average, and it can be 1 eV narrower in an ionic crystal.", "Coordinates of k are in the reciprocal axes of the conventional cell."], "caution": "The crystal's structure or ground state is in some doubt; see the notes after the results.", "structure": {"cell": {"a": 7.447, "b": 4.351, "c": 7.155, "beta": 108.93}, "sites": [["Ca", "1a", 0, 0, 0], ["La", "1f", 0, 0.5, 0.5], ["La", "1g", 0.5, 0, 0.5], ["Se", "2m", 0.24, 0, 0.7409], ["Se", "2n", 0.2513, 0.5, 0.2452]], "relaxed_in": "r²SCAN+rVV10", "starting_structure": "a guess, made by putting other elements into a structure that a learned potential had relaxed, and scaling its cell"}, "values": {"band_gap_eV": 2.0, "gap_type": "indirect, but nearly direct", "valence_top_at": "near k = (0, 0.13, 0)", "conduction_bottom_at": "Γ", "least_direct_gap_eV": 2.02, "least_direct_gap_at": "Γ", "band_gap_with_spin_orbit_eV": 1.94}, "ground_state": {"method": "r²SCAN+rVV10", "program": "dft", "energy_above_hull_meV_per_atom": 125, "band_gap_eV": 1.61, "magnetic_order": "none"}, "notes_on_the_results": {"notes": ["At their nearest, the two edges' k-points lie 0.18 Å⁻¹ apart.", "The gap with spin–orbit coupling is HSE06's, less the 0.06 eV that the coupling takes from the gap in r²SCAN on this structure.", "In r²SCAN the coupling makes the gap direct.", "The remaining notes are on the crystal's structure and ground state.", "Another structure of this formula, one built by analogy with a form of SrLa₂Se₄, in space group I-42d, lies 119 meV per atom below the crystal."]}, "run_times": {"this_property": ["HSE06 single point with band energies (7 atoms, 48 k-points, bands at 7 k-points): 25 s on 16 vCPUs (AMD EPYC).", "r²SCAN single point, 2 runs (7 atoms): 11 s (48 k-points) and 20 s (180 k-points) on 4 vCPUs.", "r²SCAN single point with band energies, 2 runs (7 atoms, 48 k-points): 8 s (bands at 21 k-points) and 27 s (bands at 109 k-points) on 4 vCPUs (AMD EPYC).", "r²SCAN+SOC single point with band energies (7 atoms, 48 k-points, with a search for the band edges over many further k-points): 10 s on 16 vCPUs (AMD EPYC).", "Together these used 14 vCPU-minutes.", "Of these, the runs added for a study of the band edges with spin–orbit coupling (methods run: r²SCAN, r²SCAN+SOC) used 7.1 vCPU-minutes.", "A calculation may also rest on runs that weren't added for it."]}}